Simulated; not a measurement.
{"formula": "HgAl4O7", "space_group": "C2/c", "property": "Bader charges", "method": {"name": "r²SCAN, with Bader's analysis of the density", "program": "our DFT code", "known_error": "In our tests on over 100 crystals, our DFT code's and VASP's mean charges of an element differed by 0.01 e in the median, and by about 0.3 e at most, in perchlorates, where our DFT code's match a calculation with all the electrons."}, "notes": ["Sites are numbered by element in the order of the structure's list, and are given only where an element's atoms differ by 0.05 e or more.", "A Bader charge is not an oxidation state: in a salt it's usually smaller, and in an alloy it also counts how the atoms share the space.", "Our own script averages the atoms' charges, and gives any maximum of the density on a bond between two like atoms of a non-metal or metalloid to those atoms.", "The values leave out spin–orbit coupling.", "The remaining notes are on the crystal's structure and ground state.", "The gap in r²SCAN is typically 20 to 30% too narrow, by our tests."], "structure": {"cell": {"a": 12.752, "b": 8.946, "c": 5.45, "beta": 106.13}, "sites": [["Hg", "4e", 0, 0.2082, 0.25], ["Al", "8f", 0.1228, 0.4387, 0.7404], ["Al", "8f", 0.1594, 0.0831, 0.8098], ["O", "4e", 0, 0.4772, 0.25], ["O", "8f", 0.116, 0.0607, 0.0851], ["O", "8f", 0.119, 0.2519, 0.6512], ["O", "8f", 0.1956, 0.4474, 0.0741]], "relaxed_in": "r²SCAN", "starting_structure": "a guess, made by putting other elements into another crystal's structure, and relaxing or resizing it with learned potentials"}, "values": {"mean_charges_e": {"Hg": 1.14, "Al": 2.57, "O": -1.63}, "charges_of_unlike_sites_e": {"O1": -1.62, "O2": -1.59, "O3": -1.58, "O4": -1.73}, "mean_basin_volumes_Å3": {"Hg": 19.3, "Al": 3.5, "O": 16.6}}, "ground_state": {"method": "r²SCAN", "program": "our DFT code", "energy_above_hull_meV_per_atom": 65, "magnetic_order": "none"}, "run_times": {"this_property": ["Our DFT code, r²SCAN single point with Bader charges (24 atoms, 135 k-points): 14 s on 16 vCPUs (Intel Xeon)."]}}